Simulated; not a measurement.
{"series": "Core-level shifts of the host's atoms around a guest on a site of Mg next to Sc on a site of Mg in rock-salt MgO", "what_changes": "the guest and the charge, and with them at times the shape or the kind of site", "about": "These values are gathered from the members' own records, and the series may have further members that aren't given here. A pair of members is compared in the methods that have both. The methods disagree on it if two put it in opposite orders, each by more than any stated margin, and it's otherwise too close to tell if one is within that margin. Signs are counted likewise. A percentage is null where the mean size is within the margin. Agreement between methods doesn't show that they're right.", "quantities": [{"quantity": "the O 1s shift of any O that is bonded to H, or else of the defect's own O, or else of the one whose bonds it changes most, or if our count of bonds finds none, of the one within 5.5 Å that has the largest initial-state shift, against its own site in the perfect crystal (or, if it's on none, the mean of the sites), in eV", "methods_and_checks": ["Each is a ΔSCF shift in VASP, with a whole core hole, on r²SCAN's structure in a cell of 160 sites, and is positive for a higher binding energy. A small v is a vacancy. This method missed its lab check: r²SCAN's shifts of hosts' atoms were a mean 56% off those measured for the same bonds at surfaces, at interfaces and in films, mostly too large at charged defects and too small at neutral ones, and its shifts of guests were 89% off. That of Si–H in silicon had the wrong sign, and no metal's line was checked."], "members": [{"member": "B_Mg–Sc_Mg(+2)", "note": "The O is on or near a site of its own, 1.4 Å from the nearest part of the defect, and has 1 B at 1.41 Å and 4 Mg at 2.18 to 2.25 Å.", "r²SCAN": 2.68, "HSE06": 2.69, "PBEsol": 2.55}, {"member": "B_Mg–Sc_Mg(0)", "note": "The O is on or near a site of its own, 1.5 Å from the nearest part of the defect, and has 1 B at 1.50 Å and 4 Mg at 2.08 to 2.33 Å. Another O's initial-state shift in r²SCAN is the other way, -0.86 eV against this one's +1.12.", "r²SCAN": 0.88, "HSE06": 0.9, "PBEsol": 0.87}, {"member": "Ga_Mg–Sc_Mg(0)", "note": "The O is on or near a site of its own, 2.1 Å from the nearest part of the defect, and has 4 Mg at 1.90 to 2.15 Å, 1 Sc at 2.11 Å and 1 Ga at 2.47 Å. Another O's initial-state shift in r²SCAN is the other way, +0.54 eV against this one's -0.49.", "r²SCAN": -0.96, "HSE06": -0.91, "PBEsol": -0.82}, {"member": "Li_Mg–Sc_Mg(0)", "note": "The O is on or near a site of its own, 2.1 Å from the nearest part of the defect, and has 1 Sc at 2.06 Å, 4 Mg at 2.07 to 2.12 Å and 1 Li at 2.24 Å.", "r²SCAN": -0.03, "HSE06": 0.01, "PBEsol": -0.02}, {"member": "Na_Mg–Sc_Mg(0)", "note": "The O is on or near a site of its own, 2.1 Å from the nearest part of the defect, and has 4 Mg at 2.03 to 2.14 Å, 1 Sc at 2.08 Å and 1 Na at 2.24 Å.", "r²SCAN": -0.04, "HSE06": -0.02, "PBEsol": -0.05}], "agreement": {"margin": 0.1, "all methods": {"on_each_member's_sign": {"agree": 3, "disagree": 0, "too_close_to_tell": 2}, "on_each_pair's_order": {"agree": 9, "disagree": 0, "too_close_to_tell": 1}}, "HSE06 against r²SCAN": {"on_each_member's_sign": {"agree": 3, "disagree": 0, "too_close_to_tell": 2}, "on_each_pair's_order": {"agree": 9, "disagree": 0, "too_close_to_tell": 1}, "mean_difference": 0.028, "mean_absolute_difference_as_percent_of_the_mean_size": 3.1, "mean_absolute_difference_in_changes_between_members_as_percent_of_their_mean_size": 1.2}, "PBEsol against r²SCAN": {"on_each_member's_sign": {"agree": 3, "disagree": 0, "too_close_to_tell": 2}, "on_each_pair's_order": {"agree": 9, "disagree": 0, "too_close_to_tell": 1}, "mean_difference": 0.0, "mean_absolute_difference_as_percent_of_the_mean_size": 6.5, "mean_absolute_difference_in_changes_between_members_as_percent_of_their_mean_size": 6.8}}}]}